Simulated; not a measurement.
{"series": "Adsorption of the compounds SiX4 on a free monolayer of MoS₂", "what_changes": "the ligands", "about": "These values are gathered from the members' own records, and the series may have further members that aren't given here. A pair of members is compared in the methods that have both. The methods disagree on it if two put it in opposite orders, each by more than any stated margin, and it's otherwise too close to tell if one is within that margin. Signs are counted likewise. A percentage is null where the mean size is within the margin. Agreement between methods doesn't show that they're right.", "quantities": [{"quantity": "adsorption energy, in eV", "methods_and_checks": ["Plane-wave PAW DFT, with one adsorbate in a periodic slab's cell. A learned potential proposed the poses, r²SCAN+rVV10 relaxed the best, and the other functionals took its lowest structure, which they relaxed again on metals and left as it was elsewhere, so another form may be lower in them. Each value is for the lowest structure found in which the adsorbate stays whole, counted from the clean slab and the free adsorbate, and is negative for binding. A member that reacted in every start, or in effect in its lowest structure, is missing. Reactions weren't searched for and no barrier was calculated, so a member with no remark on a lower product may be only metastable too. Members can also differ in their cell, as each one's coverage shows, and unlike surfaces in their slab's thickness and in how fully they're ended."], "members": [{"member": "SiH4", "note": "0.7 per nm²; no bond to the surface; its class is unchecked against measurements", "r²SCAN+rVV10": -0.18, "rev-vdW-DF2": -0.19, "RPBE-D3": -0.22, "HSE06-D3": -0.31, "ωB97M-V": -0.23}, {"member": "SiF4", "note": "0.7 per nm²; no bond to the surface; its class is unchecked against measurements", "r²SCAN+rVV10": -0.25, "rev-vdW-DF2": -0.2, "RPBE-D3": -0.23, "HSE06-D3": -0.32, "ωB97M-V": -0.27}, {"member": "SiCl4", "note": "0.7 per nm²; no bond to the surface; its class is unchecked against measurements", "r²SCAN+rVV10": -0.38, "rev-vdW-DF2": -0.37, "RPBE-D3": -0.42, "HSE06-D3": -0.62, "ωB97M-V": -0.47}, {"member": "SiBr4", "note": "0.7 per nm²; no bond to the surface; its class is unchecked against measurements", "r²SCAN+rVV10": -0.45, "rev-vdW-DF2": -0.44, "RPBE-D3": -0.53, "HSE06-D3": -0.79, "ωB97M-V": -0.57}, {"member": "SiI4", "note": "0.7 per nm²; no bond to the surface; its class is unchecked against measurements", "r²SCAN+rVV10": -0.55, "rev-vdW-DF2": -0.55, "RPBE-D3": -0.65, "HSE06-D3": -1.03, "ωB97M-V": -0.7}, {"member": "SiMe4", "note": "0.7 per nm²; no bond to the surface; its class is unchecked against measurements", "r²SCAN+rVV10": -0.34, "rev-vdW-DF2": -0.34, "RPBE-D3": -0.42, "HSE06-D3": -0.53, "ωB97M-V": -0.43}, {"member": "Si(OEt)4", "note": "0.7 per nm²; no bond to the surface; its class is unchecked against measurements", "r²SCAN+rVV10": -0.72, "rev-vdW-DF2": -0.69, "RPBE-D3": -0.79, "HSE06-D3": -1.01, "ωB97M-V": -0.89}], "agreement": {"margin": 0.05, "all methods": {"on_each_member's_sign": {"agree": 7, "disagree": 0}, "on_each_pair's_order": {"agree": 18, "disagree": 0, "too_close_to_tell": 3}}, "rev-vdW-DF2 against r²SCAN+rVV10": {"on_each_member's_sign": {"agree": 7, "disagree": 0}, "on_each_pair's_order": {"agree": 19, "disagree": 0, "too_close_to_tell": 2}, "mean_difference": 0.0129, "mean_absolute_difference_as_percent_of_the_mean_size": 3.8, "mean_absolute_difference_in_changes_between_members_as_percent_of_their_mean_size": 10.7}, "RPBE-D3 against r²SCAN+rVV10": {"on_each_member's_sign": {"agree": 7, "disagree": 0}, "on_each_pair's_order": {"agree": 19, "disagree": 0, "too_close_to_tell": 2}, "mean_difference": -0.0557, "mean_absolute_difference_as_percent_of_the_mean_size": 15.0, "mean_absolute_difference_in_changes_between_members_as_percent_of_their_mean_size": 20.6}, "HSE06-D3 against r²SCAN+rVV10": {"on_each_member's_sign": {"agree": 7, "disagree": 0}, "on_each_pair's_order": {"agree": 18, "disagree": 0, "too_close_to_tell": 3}, "mean_difference": -0.249, "mean_absolute_difference_as_percent_of_the_mean_size": 60.6, "mean_absolute_difference_in_changes_between_members_as_percent_of_their_mean_size": 75.1}, "ωB97M-V against r²SCAN+rVV10": {"on_each_member's_sign": {"agree": 7, "disagree": 0}, "on_each_pair's_order": {"agree": 19, "disagree": 0, "too_close_to_tell": 2}, "mean_difference": -0.0986, "mean_absolute_difference_as_percent_of_the_mean_size": 24.0, "mean_absolute_difference_in_changes_between_members_as_percent_of_their_mean_size": 29.2}}}]}